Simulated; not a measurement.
{"formula": "Ba5RhAu2", "space_group": "Pbam", "property": "plasma frequency and Fermi velocity", "method": {"name": "r²SCAN", "program": "The DFT code and BoltzTraP2 26.3.1", "known_error": "In our tests on 28 metals, its plasma frequencies missed the measured ones by 13% in the median and were mostly too high, most of all in the magnets Fe and FeSn, at 1.7 and 2.6 times the measured."}, "notes": ["BoltzTraP2 interpolated the bands from 1144 irreducible k-points. The sums over the Fermi surface are at 300 K, without spin–orbit coupling. The plasma frequency is Drude's, unscreened. All electrons are taken to have one mean free path λ, which isn't calculated. Correlations that make electrons heavier are left out."], "values": {"plasma_frequency_eV": 2.23, "rms_fermi_velocity_1e5_m_per_s": 3.09, "resistivity_times_mean_free_path_1e-16_ohm_m2": 32.5, "lowest_plasma_frequency_eV": 1.89, "highest_plasma_frequency_eV": 2.43, "resistivity_times_mean_free_path_along_best_axis_1e-16_ohm_m2": 28.4, "resistivity_times_mean_free_path_along_worst_axis_1e-16_ohm_m2": 41.2}, "structure": {"cell": {"a": 9.233, "b": 13.681, "c": 4.722}, "sites": [["Ba", "2a", 0, 0, 0], ["Ba", "4g", 0.159, 0.3078, 0], ["Ba", "4h", 0.169, 0.5857, 0.5], ["Rh", "2c", 0, 0.5, 0], ["Au", "4h", 0.0465, 0.8278, 0.5]], "relaxed_in": "r²SCAN", "starting_structure": "a guess, made by putting other elements into another crystal's structure, and relaxing or resizing it with learned potentials"}, "ground_state": {"method": "r²SCAN", "program": "dft", "energy_above_hull_meV_per_atom": 0, "magnetic_order": "none"}, "notes_on_the_results": {"notes": ["The plasma frequency is 2.43 eV along b, 2.34 along c and 1.89 along a, with a root mean square of 2.23. On their own k-mesh, these sums have 0.74 states per eV and atom at the Fermi level.", "The resistivity times λ is 28.4 × 10⁻¹⁶ Ω m² along b, 30.6 along c and 41.2 along a, with a harmonic mean of 32.5."]}, "run_times": {"this_property": ["r²SCAN single point with band energies, 10 runs (16 atoms, 72 k-points): from 19 s (bands at 36 k-points) to 72 s (bands at 320 k-points) on 16 vCPUs (AMD EPYC), summing to 9.3 min.", "BoltzTraP2, band interpolation and Boltzmann transport, 5 runs (16 atoms, 9 bands): from 2 s (36 irreducible k-points) to 13 s (1,144 irreducible k-points) on 4 vCPUs (AMD EPYC), summing to 25 s.", "Together these used 2.5 vCPU-hours."]}}